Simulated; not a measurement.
{"material": "I4₁/amd TiO₂(101) on P-3m1 SrMg₂N₂(0001)", "family": "junctions of semiconductors and insulators", "design": {"substrate": "SrMg2N2", "film": "TiO2 I4_1/amd", "fit": 1}, "method": "One abrupt interface between two stoichiometric slabs in vacuum, at 0 K, with the film strained to the substrate. Indices are on the axes of each space group's standard setting. Each crystal was relaxed beforehand in r²SCAN+rVV10 in VASP. The learned potential PET-MAD ranked its faces and endings, and with D3 chose the arrangement, and but for magnetic metals and some other magnets set the film's thinning and inner displacements and each slab's far face, which DFT holds as they are. r²SCAN+rVV10 in our DFT code (PAW, 480 eV, dipole correction) relaxed up to 6 Å on each side of the interface, and the same atoms of each slab alone, for up to three pairs of endings. The values are those of the pair with the highest work of separation less the cost of its two cuts, which is the potential's less what the bare slabs gain in DFT. Band edges are those of the unstrained bulk crystals in HSE06, plus any spin–orbit shift from r²SCAN in VASP, lined up by the atoms' potentials in each slab's middle, and followed to the interface along any field there.", "check_against_measurements": {"summary": "The valence offsets were compared with published measurements on 103 pairs, whatever face was measured, and the conduction offsets on 40, many of them derived from measured gaps. They were 0.91 and 0.93 eV off (root mean square). Half of the valence offsets were within 0.38 eV, but 19 missed by over 1 eV, and the worst by 3.9 eV. Sorted afterwards, those with a face that is said to be made neutral by a partly filled plane, or with a warning of a field, did no better than predicting no change, and those with a gap of over 6 eV were about 1.2 eV off. The work and the dipole are unchecked. About a fifth of the library was added after this comparison: most of its magnets, ordered alloys and semimetals, every crystal of over 24 atoms, and those with Pr, Nd or a noble gas.", "properties": {"valence offset": {"bar": "missed, with a mean error in a change of 0.92 eV, against a bar of 0.35 and 1.76 for predicting no change", "least_change_taken_as_resolved": "0.95 eV"}, "conduction offset": {"bar": "missed, with a mean error in a change of 0.70 eV, against a bar of 0.35 and 1.42 for predicting no change", "least_change_taken_as_resolved": "0.95 eV"}}}, "known_limit": "Our DFT code often warns that a k-mesh, which is shifted off Γ, lacks the crystal's symmetry. For 107 bulk crystals with that warning, the HSE06 gaps were within 0.1 eV of VASP's. Its effect on the slabs is untested.", "warnings": ["Nothing tests how far the two crystals would react in time, or whether this interface could be grown. Other faces, endings or oxygen contents can give very different values."], "caution": "Some of these results are doubtful; see the notes after them.", "substrate": {"formula": "SrMg2N2", "space_group": "P-3m1", "lattice_lengths_A": [3.603, 3.603, 6.334], "face": "(0001)", "cells_in_the_ending": 1, "outer_planes_before_relaxing": "Mg, N at 0.6 Å, Sr at 2.3 Å", "on_the_relaxed_bare_face": "each element's outermost atom lies at a depth of 0.0 Å for Mg, 0.6 Å for N and 2.3 Å for Sr", "hse06_gap_eV": 2.95, "r2scan_rvv10_gap_without_spin_orbit_coupling_eV": 2.42, "spin_orbit_coupling_included": true, "bare_ionisation_energy_eV": 3.94, "bare_electron_affinity_eV": 0.99}, "film": {"formula": "TiO2", "space_group": "I4_1/amd", "lattice_lengths_A": [3.785, 3.785, 9.516], "face": "(101)", "cells_in_the_ending": 1, "outer_planes_before_relaxing": "O, TiO at 0.8 Å, TiO at 1.5 Å, O at 2.3 Å", "on_the_relaxed_bare_face": "each element's outermost atom lies at a depth of 0.0 Å for O and 0.8 Å for Ti", "note": "The lattice lengths are the unstrained crystal's, and the bare levels the strained film's.", "hse06_gap_eV": 3.59, "r2scan_rvv10_gap_without_spin_orbit_coupling_eV": 2.48, "spin_orbit_coupling_included": false, "bare_ionisation_energy_eV": 8.39, "bare_electron_affinity_eV": 4.8}, "fit": "3 cells of TiO₂(101) on 5 of SrMg₂N₂(0001), with [010] along [11-20], in 56.2 Å² and 183 atoms; the film is strained by +1.6% and −4.8% in the plane and +2.1% along its normal", "values": {"valence_offset_eV": -3.0, "conduction_offset_eV": -2.35, "work_of_separation_J_per_m2": 1.3, "shortest_distance_across_A": 1.74, "interface_dipole_eV": 1.45, "alignment": "staggered (type II), with the lower conduction edge in TiO₂ and the higher valence edge in SrMg₂N₂"}, "standard_errors": {"valence_offset_eV": 0.2, "conduction_offset_eV": 0.2, "interface_dipole_eV": 0.2}, "definitions": {"valence_offset_eV": "The film's valence edge less the substrate's.", "conduction_offset_eV": "The film's conduction edge less the substrate's.", "work_of_separation_J_per_m2": "The energy to part the interface into two relaxed slabs, with the film still strained.", "shortest_distance_across_A": "The shortest distance between an atom of the substrate and one of the film.", "interface_dipole_eV": "How far joining raises the film's levels against the substrate's, from where a common vacuum level puts them.", "standard_errors": "Rough allowances for tied endings, a field in a slab, charge in r²SCAN's bands or a semimetal's gap on the k-mesh. They aren't statistical, and leave out the method's own error."}, "search": ["the learned potential PET-MAD, with D3's dispersion, relaxed 32 placings, and has a work of separation of 1.56 J/m² for this one", "SrMg₂N₂ ends, before relaxing and in one cell of its face, in Mg, N at 0.6 Å, Sr at 2.3 Å", "TiO₂ ends, before relaxing and in one cell of its face, in O, TiO at 0.8 Å, TiO at 1.5 Å, O at 2.3 Å"], "other_endings": [], "bonding": "shortest distance across 1.74 Å (Ti–N, the film's atom first); contacts within 1.17 times their covalent radii and 0.7 Å of both atoms' shortest: Ti–N 1.8 per nm² at 1.74 Å, O–Mg 12.5 per nm² at 2.01–2.23 Å", "structure": {"cell_A": [[3.603, 0.0, 0.0], [-1.801, 15.6, 0.0], [0.0, 0.0, 53.76]], "symbols": "Mg N Sr N Mg Mg N Sr N Mg Mg N Sr N Mg Mg N Sr N Mg Mg N Sr N Mg Mg N Sr N Mg Mg N Sr N Mg Mg N Sr N Mg Mg N Sr N Mg Mg N Sr N Mg Mg N Sr N Mg Mg N Sr N Mg Mg N Sr N Mg Mg N Sr N Mg Mg N Sr N Mg O Ti O O Ti O O Ti O O Ti O O Ti O O Ti O O Ti O O Ti O O Ti O O Ti O O Ti O O Ti O O Ti O O Ti O O Ti O O Ti O O Ti O O Ti O O Ti O O Ti O O Ti O O Ti O O Ti O O Ti O O Ti O O Ti O O Ti O O Ti O O Ti O O Ti O O Ti O O Ti O O Ti O O Ti O O Ti O O Ti O", "substrate_atoms": 75, "positions_from_the_learned_potential_A": [[1.8, 1.04, 7.19], [-0.0, 2.08, 7.77], [0.01, 0.01, 9.54], [1.8, 1.04, 11.33], [-0.0, 2.08, 11.88], [1.8, 1.04, 13.53], [-0.0, 2.08, 14.09], [0.0, 0.0, 15.87], [1.8, 1.04, 17.65], [-0.0, 2.08, 18.21], [1.8, 1.02, 19.81], [-0.01, 2.06, 20.32], [0.0, 0.01, 22.13], [1.77, 1.0, 23.81], [-0.04, 1.95, 24.41], [-0.0, 4.16, 7.19], [1.8, 5.2, 7.77], [1.81, 3.13, 9.54], [0.0, 4.16, 11.33], [1.8, 5.2, 11.88], [-0.0, 4.16, 13.53], [1.8, 5.2, 14.09], [1.8, 3.12, 15.87], [-0.0, 4.16, 17.65], [1.8, 5.2, 18.21], [-0.01, 4.22, 19.92], [1.79, 5.2, 20.44], [1.76, 3.04, 22.05], [-0.08, 3.89, 23.64], [1.69, 4.3, 24.82], [1.8, 7.28, 7.19], [-0.0, 8.32, 7.77], [0.01, 6.25, 9.54], [1.8, 7.28, 11.33], [-0.0, 8.32, 11.88], [1.8, 7.28, 13.53], [-0.0, 8.32, 14.09], [-0.0, 6.24, 15.87], [1.8, 7.28, 17.65], [-0.0, 8.32, 18.21], [1.8, 7.26, 20.06], [0.0, 8.36, 20.58], [-0.0, 6.11, 22.71], [1.83, 6.46, 24.61], [0.13, 9.44, 25.56], [-0.0, 10.4, 7.19], [1.8, 11.44, 7.77], [1.81, 9.37, 9.54], [0.0, 10.4, 11.33], [1.8, 11.44, 11.88], [-0.0, 10.4, 13.53], [1.8, 11.44, 14.09], [1.8, 9.36, 15.87], [-0.0, 10.4, 17.65], [1.8, 11.44, 18.21], [0.01, 10.39, 19.91], [1.81, 11.42, 20.41], [1.84, 9.49, 22.35], [0.09, 10.68, 24.02], [1.89, 11.78, 24.58], [1.8, 13.52, 7.19], [-0.0, 14.56, 7.77], [0.01, 12.49, 9.54], [1.8, 13.52, 11.33], [-0.0, 14.56, 11.88], [1.8, 13.52, 13.53], [-0.0, 14.56, 14.09], [-0.0, 12.48, 15.87], [1.8, 13.52, 17.65], [-0.0, 14.56, 18.21], [1.81, 13.52, 19.85], [0.0, 14.55, 20.34], [0.04, 12.57, 22.16], [1.84, 13.63, 23.69], [0.02, 14.6, 24.49], [0.18, 10.17, 46.57], [0.18, 11.82, 45.78], [1.98, 12.41, 46.1], [0.18, 13.74, 45.04], [-1.62, 14.27, 45.11], [0.19, 10.91, 44.24], [1.98, 13.92, 43.04], [0.18, 10.47, 42.29], [1.98, 10.97, 42.2], [0.18, 12.4, 41.53], [1.99, 12.88, 41.41], [0.19, 9.46, 40.69], [1.98, 12.5, 39.46], [-1.62, 14.28, 38.74], [1.99, 9.56, 38.62], [0.18, 10.98, 37.93], [1.99, 11.46, 37.82], [1.99, 13.24, 37.1], [1.98, 11.07, 35.87], [1.98, 12.86, 35.15], [0.18, 13.34, 35.03], [0.18, 9.56, 34.34], [1.99, 10.04, 34.23], [1.99, 11.82, 33.51], [1.98, 9.65, 32.28], [1.98, 11.44, 31.55], [0.18, 11.87, 31.39], [1.99, 13.35, 30.82], [0.19, 13.8, 30.74], [1.97, 10.39, 29.85], [0.19, 13.19, 28.78], [1.95, 9.71, 28.04], [0.14, 10.27, 27.6], [1.94, 11.86, 26.71], [0.14, 12.33, 27.22], [0.17, 13.99, 26.42], [-1.62, 15.37, 46.57], [0.18, 1.42, 45.78], [1.98, 2.01, 46.1], [0.18, 3.34, 45.04], [1.98, 3.87, 45.11], [0.19, 0.51, 44.24], [1.98, 3.52, 43.04], [0.18, 0.07, 42.29], [1.98, 0.57, 42.2], [0.18, 2.0, 41.53], [1.99, 2.48, 41.41], [-1.62, 14.66, 40.69], [1.98, 2.1, 39.46], [1.98, 3.88, 38.74], [0.18, 14.76, 38.62], [0.18, 0.58, 37.93], [1.99, 1.06, 37.82], [1.99, 2.84, 37.1], [1.98, 0.67, 35.87], [1.98, 2.46, 35.15], [0.18, 2.94, 35.03], [-1.62, 14.76, 34.34], [0.19, 15.24, 34.23], [1.99, 1.42, 33.51], [0.18, 14.85, 32.28], [1.98, 1.04, 31.55], [0.19, 1.49, 31.34], [1.99, 2.97, 30.84], [0.18, 3.43, 30.7], [0.21, 15.53, 29.92], [0.2, 3.02, 28.79], [0.25, 15.08, 27.97], [-1.56, 15.5, 27.96], [2.07, 1.3, 27.16], [0.27, 1.89, 27.41], [0.31, 3.19, 26.2], [1.98, 4.97, 46.57], [1.99, 6.62, 45.78], [0.18, 7.21, 46.1], [1.98, 8.54, 45.04], [0.18, 9.07, 45.11], [1.99, 5.71, 44.24], [0.18, 8.72, 43.04], [1.98, 5.27, 42.29], [0.18, 5.77, 42.2], [1.98, 7.2, 41.53], [0.19, 7.68, 41.41], [1.99, 4.26, 40.69], [0.18, 7.3, 39.46], [0.18, 9.08, 38.74], [0.18, 4.36, 38.62], [1.98, 5.78, 37.93], [0.19, 6.26, 37.82], [0.19, 8.04, 37.1], [0.18, 5.87, 35.87], [0.18, 7.66, 35.15], [1.99, 8.14, 35.03], [1.98, 4.36, 34.34], [0.19, 4.84, 34.23], [0.19, 6.62, 33.51], [0.18, 4.45, 32.28], [0.18, 6.24, 31.55], [1.98, 6.61, 31.31], [0.18, 8.15, 30.93], [1.98, 8.59, 30.68], [0.17, 5.23, 29.78], [1.96, 8.13, 28.8], [0.16, 4.88, 27.92], [1.97, 4.91, 27.31], [0.14, 6.6, 27.02], [1.92, 6.86, 26.3], [1.94, 8.82, 26.22]], "relaxed_positions_A": [[1.8, 1.04, 7.19], [-0.0, 2.08, 7.77], [0.01, 0.01, 9.54], [1.8, 1.04, 11.33], [0.0, 2.08, 11.88], [1.8, 1.04, 13.53], [0.0, 2.08, 14.09], [0.0, 0.0, 15.87], [1.8, 1.04, 17.65], [0.0, 2.08, 18.21], [1.79, 1.02, 19.81], [-0.02, 2.06, 20.33], [-0.01, 0.01, 22.13], [1.75, 1.02, 23.84], [-0.07, 1.96, 24.42], [-0.0, 4.16, 7.19], [1.8, 5.2, 7.77], [1.81, 3.13, 9.54], [0.0, 4.16, 11.33], [1.8, 5.2, 11.88], [0.0, 4.16, 13.53], [1.8, 5.2, 14.09], [1.8, 3.12, 15.87], [0.0, 4.16, 17.65], [1.8, 5.2, 18.21], [-0.01, 4.22, 19.9], [1.79, 5.21, 20.47], [1.74, 3.05, 22.04], [-0.12, 3.9, 23.64], [1.65, 4.32, 24.78], [1.8, 7.28, 7.19], [-0.0, 8.32, 7.77], [0.01, 6.25, 9.54], [1.8, 7.28, 11.33], [0.0, 8.32, 11.88], [1.8, 7.28, 13.53], [0.0, 8.32, 14.09], [0.0, 6.24, 15.87], [1.8, 7.28, 17.65], [0.0, 8.32, 18.21], [1.8, 7.26, 20.03], [0.0, 8.36, 20.6], [-0.03, 6.12, 22.64], [1.82, 6.48, 24.63], [0.14, 9.44, 25.58], [-0.0, 10.4, 7.19], [1.8, 11.44, 7.77], [1.81, 9.37, 9.54], [0.0, 10.4, 11.33], [1.8, 11.44, 11.88], [0.0, 10.4, 13.53], [1.8, 11.44, 14.09], [1.8, 9.36, 15.87], [0.0, 10.4, 17.65], [1.8, 11.44, 18.21], [0.01, 10.39, 19.9], [1.81, 11.42, 20.43], [1.83, 9.49, 22.31], [0.09, 10.7, 24.04], [1.89, 11.78, 24.59], [1.8, 13.52, 7.19], [-0.0, 14.56, 7.77], [0.01, 12.49, 9.54], [1.8, 13.52, 11.33], [0.0, 14.56, 11.88], [1.8, 13.52, 13.53], [0.0, 14.56, 14.09], [0.0, 12.48, 15.87], [1.8, 13.52, 17.65], [0.0, 14.56, 18.21], [1.81, 13.52, 19.84], [0.0, 14.55, 20.36], [0.04, 12.58, 22.16], [1.84, 13.64, 23.71], [0.02, 14.6, 24.51], [0.19, 10.14, 46.6], [0.2, 11.79, 45.81], [2.0, 12.37, 46.13], [0.19, 13.71, 45.07], [-1.61, 14.23, 45.14], [0.2, 10.87, 44.27], [1.99, 13.89, 43.07], [0.19, 10.44, 42.32], [2.0, 10.93, 42.23], [0.19, 12.36, 41.55], [2.0, 12.84, 41.44], [0.2, 9.43, 40.72], [2.0, 12.46, 39.49], [-1.61, 14.25, 38.77], [2.0, 9.52, 38.65], [0.19, 10.94, 37.96], [2.0, 11.42, 37.85], [2.0, 13.21, 37.13], [2.0, 11.04, 35.9], [2.0, 12.83, 35.17], [0.2, 13.3, 35.06], [0.19, 9.52, 34.37], [2.0, 10.0, 34.25], [2.0, 11.79, 33.53], [2.0, 9.62, 32.3], [2.0, 11.4, 31.58], [0.19, 11.85, 31.45], [2.0, 13.31, 30.83], [0.2, 13.77, 30.75], [1.98, 10.38, 29.89], [0.21, 13.2, 28.79], [1.96, 9.72, 28.07], [0.16, 10.27, 27.64], [1.96, 11.85, 26.74], [0.16, 12.34, 27.22], [0.19, 13.99, 26.44], [-1.61, 15.34, 46.6], [0.2, 1.39, 45.81], [2.0, 1.97, 46.13], [0.19, 3.31, 45.07], [2.0, 3.83, 45.14], [0.2, 0.47, 44.27], [1.99, 3.49, 43.07], [0.19, 0.04, 42.32], [2.0, 0.53, 42.23], [0.19, 1.96, 41.55], [2.0, 2.44, 41.44], [-1.6, 14.63, 40.72], [2.0, 2.06, 39.49], [2.0, 3.85, 38.77], [0.2, 14.72, 38.65], [0.19, 0.54, 37.96], [2.0, 1.02, 37.85], [2.0, 2.81, 37.13], [2.0, 0.64, 35.9], [2.0, 2.43, 35.17], [0.2, 2.9, 35.06], [-1.61, 14.72, 34.37], [0.2, 15.2, 34.25], [2.0, 1.39, 33.53], [0.19, 14.82, 32.3], [2.0, 1.0, 31.58], [0.2, 1.48, 31.4], [2.0, 2.93, 30.83], [0.2, 3.39, 30.72], [0.22, 15.51, 29.95], [0.2, 3.04, 28.8], [0.26, 15.09, 28.0], [-1.54, 15.51, 27.96], [2.09, 1.32, 27.2], [0.29, 1.91, 27.41], [0.35, 3.19, 26.2], [2.0, 4.94, 46.6], [2.0, 6.59, 45.81], [0.19, 7.17, 46.13], [2.0, 8.51, 45.07], [0.19, 9.03, 45.14], [2.0, 5.67, 44.27], [0.19, 8.69, 43.07], [2.0, 5.24, 42.32], [0.19, 5.73, 42.23], [2.0, 7.16, 41.55], [0.2, 7.64, 41.44], [2.0, 4.23, 40.72], [0.19, 7.26, 39.49], [0.19, 9.05, 38.77], [0.2, 4.32, 38.65], [2.0, 5.74, 37.96], [0.2, 6.22, 37.85], [0.2, 8.01, 37.13], [0.19, 5.84, 35.9], [0.19, 7.63, 35.17], [2.0, 8.1, 35.06], [2.0, 4.32, 34.37], [0.2, 4.8, 34.25], [0.2, 6.59, 33.53], [0.19, 4.42, 32.3], [0.19, 6.2, 31.58], [1.99, 6.62, 31.39], [0.19, 8.12, 30.92], [1.99, 8.55, 30.69], [0.19, 5.23, 29.85], [1.97, 8.12, 28.82], [0.18, 4.91, 27.98], [1.98, 4.93, 27.39], [0.16, 6.6, 27.05], [1.94, 6.86, 26.33], [1.95, 8.83, 26.26]], "largest_force_eV_per_A": 0.026}, "notes_on_the_results": {"warnings": ["The slab of TiO₂ carries a field, by which its levels are put 0.23 eV lower at the interface than in its middle. The values are less sure for that.", "In the slab of TiO₂, the elements' potentials have shifted from the bulk's by amounts that differ by 0.29 eV, and their mean places its edges.", "In r²SCAN's narrower gaps the two crystals' bands overlap, so charge that passes between them may make the offsets too small.", "The joined cell has rearranged, moving an atom of Mg in SrMg₂N₂ by 1.5 Å, and another search could end elsewhere.", "The crystals have begun to react or mix, and the values include that. These atoms have lost at least half of their shortest bonds to their own crystal, and are bonded to the other: 1 N of SrMg₂N₂ (from Mg to Ti) and 1 Mg of SrMg₂N₂ (from N to O)."]}, "run_times": ["structure search with the learned potential PET-MAD and D3 (183 atoms): 413 s on 16 vCPUs (AMD EPYC).", "r²SCAN+rVV10 potentials and edges of a bulk crystal in our DFT code, 2 runs (5 to 6 atoms): 6 to 7 s each on 16 vCPUs (AMD EPYC, Intel Xeon).", "HSE06 band edges of a bulk crystal in our DFT code, 2 runs (5 to 6 atoms): 8 to 9 s each on 16 vCPUs (AMD EPYC, Intel Xeon).", "r²SCAN+rVV10 relaxation of a slab in our DFT code, 3 runs (75 to 183 atoms): 106 to 982 s each on 16 vCPUs (Intel Xeon).", "r²SCAN+rVV10 single point of a slab in our DFT code, 3 runs (75 to 183 atoms): 44 to 1,276 s each on 16 vCPUs (Intel Xeon)."]}